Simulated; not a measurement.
{"reaction": "In(CH3)Cl2 + Al(CH3)3 → In(CH3)2Cl + Al(CH3)2Cl", "what": "Exchange of ligands in the gas: Cl on In changes places with CH3 on the Al of Al(CH3)3.", "about": "One reaction of two uncharged molecules in the gas. The first is a precursor for atomic layer or chemical vapour deposition, a fragment of one or the product of its earlier exchanges, and the other a co-reactant, etchant, by-product or radical that it may meet. Such reactions run where doses overlap, and are only analogues of those on a surface. The reaction was listed by rule, so the same pair may react faster in another way, and its molecules may never have been made. Each is taken as a monomer, though some, such as BH3 and many of Al's, dimerise. Formulas show which atoms are joined, and no multiple bonds.", "method": {"program": "PySCF 2.15.1, in Gaussian basis sets with density fitting. Elements beyond Kr have scalar-relativistic core potentials, and lighter ones no relativity.", "search": "The learned potential OrbMol-v2 searched each molecule's shapes, conformers and spins. It sought the path from random guesses with the bonds half made, and by drawing the free molecules together, and followed each saddle down on both sides. Isomers of one complex are taken to interconvert freely.", "structures": "The lowest few forms of each molecule and the lowest path's saddles were relaxed in ωB97X-D3(BJ), in def2-TZVP with def2-SVP on C and H. So were that path's intermediates, and the reactants' complex and the deepest one where the potential binds them by over 34 kJ/mol, in one whole spin. That functional also gave the harmonic vibrations (by finite differences), the dipoles, the Mayer bond orders and the Hirshfeld charges, whose free atoms are spherical, spin-restricted Hartree–Fock ones.", "energies": "Single points on those structures in def2-TZVPD, with no counterpoise correction. ωB97M-V is the main method, and each molecule has the spin that is lowest in it. Open shells are unrestricted, and so is a singlet saddle, pair's complex or molecule with a partly filled d shell, where ωB97X-D3(BJ) finds that lower. Those states were tested for stability only in that functional, from which the others start. The d⁰ molecules of Cr, Ru and Os were tested too, unless a doubt says otherwise, but are taken as open shells only where all four functionals prefer that by 8 kJ/mol or more, since exact exchange favours it. Other singlet molecules are restricted and untested. r²SCAN has no exact exchange, and usually puts barriers too low. Spin–orbit coupling is left out, but for the levels of free O, OH and halogen atoms, which are from separate first-order PBE0 runs in our DFT code.", "CCSD(T)": "On restricted Hartree–Fock orbitals with a frozen core, in def2-TZVPP, plus MP2's change on going to def2-QZVPP. It isn't extrapolated to a complete basis. Transition metals' outer s and p shells, and the d shells of Ga to Br and In to I, are correlated in these valence bases with no counterpoise correction, which overbinds their saddles and complexes (by up to 26 kJ/mol, or 39%, in a few tests in MP2).", "thermal_terms": "Ideal gases at 1 bar, of rigid rotors with unscaled harmonic vibrations, each in one conformer. The entropy of modes under about 100 cm⁻¹ is damped by Grimme's formula. All the methods share these terms.", "rates": "Transition-state theory from the free reactants over each saddle, with Eckart's tunnelling. That is in series with their meeting, as hard spheres 5 Å across, and with the products' parting, by detailed balance with such a meeting (or for a single product, with its falling apart at kT/h). They're forward rates, in the limit of high pressure, with any complex in a steady state. An error of 10 kJ/mol changes one eightfold at 300 °C. The shared entropies' error can be tenfold too, and isn't in the spread."}, "known_errors": ["Against measurements on small molecules, ωB97M-V missed three of our five marks. Its reaction enthalpies are off by 7 kJ/mol on average (8%) in 27 cases with no transition metal, which passed, and by 20 (24%) in 14 with one, which missed. Its 16 rates of abstraction are off threefold on average, which passed. Its 12 other rates are off twentyfold, and their changes between like cases by 106%, which missed. The worst are its only two of transition metals: Ti(NMe2)4 with NH3 is ten million times too slow, for no known reason, and Fe(CO)4 with H2, which changes spin, 20,000 times too fast. Its 20 activation energies are off by 7 kJ/mol (42%), which missed. In that order CCSD(T), which lacks that Ti case, is off by 6%, 16%, elevenfold, eightfold and 21%. Four more cases have no calculated rate. Nearly all the rates are of silanes and germanes, and none is of Mo, W, Ru, Rh or Ir, nor of an exchange between centres, a silylation, an addition to an oxo or a transfer of O.", "In 47 random cases with a rate, most of them small, a separate search from other random starts gave one over ten times higher in 1 (2%), by 300,000 times, and over ten times lower in 2.", "DFT refines only the potential's lowest saddle for a stage, unless that fails. "], "molecules": {"In(CH3)Cl2": {"spin": "singlet", "reacting_bonds": ["In–Cl 2.31 Å, order 1.00"], "charges_e": ["In +0.64"], "dipole_D": 3.75, "symmetry_number": 2}, "Al(CH3)3": {"spin": "singlet", "reacting_bonds": ["Al–C 1.96 Å, order 1.05"], "dipole_D": 0.01, "symmetry_number": 6}, "In(CH3)2Cl": {"spin": "singlet", "reacting_bonds": ["In–C 2.12 Å, order 1.06"], "charges_e": ["In +0.62"], "dipole_D": 3.84, "symmetry_number": 2}, "Al(CH3)2Cl": {"spin": "singlet", "reacting_bonds": ["Al–Cl 2.11 Å, order 1.14"], "charges_e": ["Al +0.58"], "dipole_D": 2.18, "symmetry_number": 2}}, "reaction_enthalpy_at_298_K_kJ_mol": {"ωB97M-V": -44.1, "PW6B95-D3(BJ)": -42.5, "PBE0-D3(BJ)": -42.9, "r²SCAN-D4": -43.6, "CCSD(T)": -46.9, "range": "4.4 kJ/mol, 10% of their mean size", "signs": "agree"}, "of_which_zero_point_kJ_mol": 2.6, "reaction_entropy_at_298_K_J_mol_K": 6.1, "ωB97M-V_reaction_free_energy_at_1_bar_kJ_mol": {"100 °C": -46.5, "200 °C": -47.2, "300 °C": -48.0, "400 °C": -48.7}, "paths": [{"whole_spin": "singlet", "tries": 64, "path": "The lowest found. A lower one may exist.", "stages": [{"no_barrier": "On the potential the free reactants can fall together into an intermediate with both the old and the new bonds with no barrier. ωB97X-D3(BJ) single points at 25 places on that approach, from +2 to -129 kJ/mol over those molecules in their lowest spins, show none over 4 kJ/mol, though one between two of them wouldn't show, and that functional and basis tend to bind more than ωB97M-V does."}, {"no_barrier": "On the potential the free products can fall together into an intermediate with both the old and the new bonds with no barrier. ωB97X-D3(BJ) single points at 18 places on that approach, from +3 to -85 kJ/mol over those molecules in their lowest spins, show none over 4 kJ/mol, though one between two of them wouldn't show, and that functional and basis tend to bind more than ωB97M-V does."}], "lowest_complexes_found": [{"what": "the products' complex", "enthalpy_over_the_free_reactants_at_298_K_kJ_mol": {"ωB97M-V": -177.6, "PW6B95-D3(BJ)": -175.5, "PBE0-D3(BJ)": -176.9, "r²SCAN-D4": -179.3, "range": "3.8 kJ/mol, 2% of their mean size", "signs": "agree"}, "entropy_at_298_K_J_mol_K": -176.1, "parting": ["In–Cl 2.57 Å, order 0.43", "Al–C 4.19 Å, order 0.00"], "forming": ["In–C 2.12 Å, order 1.09", "Al–Cl 2.29 Å, order 0.67"], "other_bonds_between_the_two": ["Cl–Al 2.29 Å, order 0.67"], "charge_on_the_first_reactants_atoms_e": 0.1}, {"what": "an intermediate with both the old and the new bonds", "enthalpy_over_the_free_reactants_at_298_K_kJ_mol": {"ωB97M-V": -96.6, "PW6B95-D3(BJ)": -95.1, "PBE0-D3(BJ)": -97.3, "r²SCAN-D4": -99.5, "range": "4.4 kJ/mol, 5% of their mean size", "signs": "agree"}, "entropy_at_298_K_J_mol_K": -183.0, "parting": ["In–Cl 2.52 Å, order 0.43", "Al–C 2.16 Å, order 0.60"], "forming": ["In–C 2.30 Å, order 0.55", "Al–Cl 2.29 Å, order 0.69"], "charge_on_the_first_reactants_atoms_e": 0.0}, {"what": "the reactants' complex", "enthalpy_over_the_free_reactants_at_298_K_kJ_mol": {"ωB97M-V": -34.1, "PW6B95-D3(BJ)": -31.1, "PBE0-D3(BJ)": -36.8, "r²SCAN-D4": -37.5, "range": "6.4 kJ/mol, 18% of their mean size", "signs": "agree"}, "entropy_at_298_K_J_mol_K": -189.5, "parting": ["In–Cl 2.32 Å, order 0.99", "Al–C 2.20 Å, order 0.55"], "forming": ["In–C 2.28 Å, order 0.58", "Al–Cl 4.21 Å, order 0.00"], "other_bonds_between_the_two": ["In–Al 2.66 Å, order 0.22", "C–Al 2.20 Å, order 0.54"], "charge_on_the_first_reactants_atoms_e": -0.05}]}], "rates": {"no_saddle": "The methods enter only by the reaction's free energy, so their agreement says nothing of the rate's error.", "°C": [100, 200, 300, 400], "log10_rate_constant_cm3_per_molecule_and_s": {"hard spheres": [-9.5, -9.5, -9.4, -9.4]}, "ωB97M-V_log10_chance_per_collision": [0.0, 0.0, 0.0, 0.0], "ωB97M-V_limited_at_300_°C_by": "the reactants' meeting, so this is only a ceiling, and the need to line up can make the real rate far lower"}, "doubts": ["Some of these results are doubtful; see the notes after them."], "notes_on_the_results": {"doubts": ["At 100 °C and 1 bar a complex's free energy in ωB97M-V is 65 kJ/mol under both the free reactants' and the products'. So once collisions have cooled it the pair can be held there, and the products may come far more slowly than this rate, which counts only free reactants."]}, "run_times": ["search over shapes, conformers and spins, with the learned potential OrbMol-v2, 4 runs (7 to 13 atoms): 19 to 28 s each on 4 vCPUs (AMD EPYC).", "ωB97X-D3(BJ) relaxations and vibrations, and single points in four functionals, in PySCF (7 atoms): 74 s on 8 vCPUs (AMD EPYC).", "ωB97X-D3(BJ) relaxations and vibrations, and single points in four functionals, in PySCF, 3 runs (10 to 13 atoms): 141 to 320 s each on 4 vCPUs (AMD EPYC).", "search for a reaction's path, with the learned potential OrbMol-v2 (20 atoms): 411 s on 16 vCPUs (Intel Xeon).", "ωB97X-D3(BJ) single points along a path, in PySCF, 2 runs (20 atoms): 437 to 462 s each on 8 vCPUs (AMD EPYC).", "ωB97X-D3(BJ) relaxation of a complex, its vibrations, and single points in four functionals, in PySCF, 3 runs (20 atoms): 1,620 to 3,014 s each on 8 vCPUs (AMD EPYC, Intel Xeon).", "CCSD(T) in a triple-zeta basis, and MP2 in that and a quadruple-zeta one, in PySCF, 4 runs (7 to 13 atoms): 167 to 398 s each on 8 vCPUs (AMD EPYC)."]}